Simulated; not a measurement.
{"series": "Wet etching by NH₂O⁻, with 3 further water molecules: M(OH)₃–M′H₃", "what_changes": "the elements M and M′", "about": "These values are gathered from the members' own records, and the series may have further members that aren't given here. A pair of members is compared in the methods that have both. The methods disagree on it if two put it in opposite orders, each by more than any stated margin, and it's otherwise too close to tell if one is within that margin. Signs are counted likewise. A percentage is null where the mean size is within the margin. Agreement between methods doesn't show that they're right.", "quantities": [{"quantity": "the free-energy barrier at 25 °C, in kJ/mol, as the largest rise from the separate reactants, their complex or an intermediate", "methods_and_checks": ["Each cluster is a free molecule, whose name gives the bond that breaks after a dash, or as atoms 1 and 2 of its SMILES, and one step's rate isn't a film's etch rate. The functionals' values are def2-TZVPD single points by PySCF 2.15.1, in SMD water unless another continuum is named, on B3LYP-D4's structures, which a learned potential proposed, and with B3LYP-D4's vibrations. Any CCSD(T) is Psi4 1.11's DLPNO, with MP2's correction to the basis limit and ωB97M-V's solvation. The separate reactants are the cluster alone, and the etchant with its waters, each at 1 mol/L but for water, which is pure. Every method's barrier is along the path whose top is the lowest found by ωB97M-V, though it may start from a minimum beside that path, and every method's highest free energy is on that same path, which needn't be the lowest by the other methods. These calculations missed their check against measurements. ωB97M-V's barriers are 13 kJ/mol (17%) off on average for molecules in water, and order 49 of 53 clearly different pairs rightly, but its differences are about as far off as the measured ones are large. Against films' etch rates it's 27 kJ/mol (30%) off for Si, Ge and their compounds, and 44 (54%) too low for metals' oxides. It orders only 24 of 35 clear pairs of films rightly, and wrongly makes nitride faster than silica in dilute HF, and Ge slower than Si in H₂O₂."], "members": [{"member": "Si(OH)₃–SiH₃", "note": "Associative. Its record lists a doubt.", "ωB97M-V": 39.3, "PBE0-D3(BJ)": 54.2, "r²SCAN-D4": 54.7, "LC-ωPBE-D3(BJ)": 56.7, "CCSD(T)": 47.2, "ωB97M-V in C-PCM": 42.5}, {"member": "Si(OH)₃–GeH₃", "note": "Associative.", "ωB97M-V": 41.6, "PBE0-D3(BJ)": 47.3, "r²SCAN-D4": 43.0, "LC-ωPBE-D3(BJ)": 45.8, "ωB97M-V in C-PCM": 45.9}, {"member": "Ge(OH)₃–SiH₃", "note": "Associative. Its record lists a doubt.", "ωB97M-V": 99.4, "PBE0-D3(BJ)": 105.7, "r²SCAN-D4": 105.9, "LC-ωPBE-D3(BJ)": 116.7, "ωB97M-V in C-PCM": 95.0}, {"member": "Ge(OH)₃–GeH₃", "note": "Associative.", "ωB97M-V": 87.1, "PBE0-D3(BJ)": 85.3, "r²SCAN-D4": 81.3, "LC-ωPBE-D3(BJ)": 100.0, "ωB97M-V in C-PCM": 74.3}], "agreement": {"margin": 4.0, "all methods": {"on_each_member's_sign": {"agree": 4, "disagree": 0}, "on_each_pair's_order": {"agree": 5, "disagree": 0, "too_close_to_tell": 1}}, "PBE0-D3(BJ) against ωB97M-V": {"on_each_member's_sign": {"agree": 4, "disagree": 0}, "on_each_pair's_order": {"agree": 5, "disagree": 0, "too_close_to_tell": 1}, "mean_difference": 6.28, "mean_absolute_difference_as_percent_of_the_mean_size": 10.7, "mean_absolute_difference_in_changes_between_members_as_percent_of_their_mean_size": 22.5}, "r²SCAN-D4 against ωB97M-V": {"on_each_member's_sign": {"agree": 4, "disagree": 0}, "on_each_pair's_order": {"agree": 5, "disagree": 0, "too_close_to_tell": 1}, "mean_difference": 4.38, "mean_absolute_difference_as_percent_of_the_mean_size": 10.9, "mean_absolute_difference_in_changes_between_members_as_percent_of_their_mean_size": 30.4}, "LC-ωPBE-D3(BJ) against ωB97M-V": {"on_each_member's_sign": {"agree": 4, "disagree": 0}, "on_each_pair's_order": {"agree": 5, "disagree": 0, "too_close_to_tell": 1}, "mean_difference": 13.0, "mean_absolute_difference_as_percent_of_the_mean_size": 19.4, "mean_absolute_difference_in_changes_between_members_as_percent_of_their_mean_size": 19.5}, "ωB97M-V in C-PCM against ωB97M-V": {"on_each_member's_sign": {"agree": 4, "disagree": 0}, "on_each_pair's_order": {"agree": 5, "disagree": 0, "too_close_to_tell": 1}, "mean_difference": -2.43, "mean_absolute_difference_as_percent_of_the_mean_size": 9.2, "mean_absolute_difference_in_changes_between_members_as_percent_of_their_mean_size": 26.1}}}, {"quantity": "the path's highest free energy above the separate reactants at 25 °C, in kJ/mol", "methods_and_checks": ["Each cluster is a free molecule, whose name gives the bond that breaks after a dash, or as atoms 1 and 2 of its SMILES, and one step's rate isn't a film's etch rate. The functionals' values are def2-TZVPD single points by PySCF 2.15.1, in SMD water unless another continuum is named, on B3LYP-D4's structures, which a learned potential proposed, and with B3LYP-D4's vibrations. Any CCSD(T) is Psi4 1.11's DLPNO, with MP2's correction to the basis limit and ωB97M-V's solvation. The separate reactants are the cluster alone, and the etchant with its waters, each at 1 mol/L but for water, which is pure. Every method's barrier is along the path whose top is the lowest found by ωB97M-V, though it may start from a minimum beside that path, and every method's highest free energy is on that same path, which needn't be the lowest by the other methods. These calculations missed their check against measurements. ωB97M-V's barriers are 13 kJ/mol (17%) off on average for molecules in water, and order 49 of 53 clearly different pairs rightly, but its differences are about as far off as the measured ones are large. Against films' etch rates it's 27 kJ/mol (30%) off for Si, Ge and their compounds, and 44 (54%) too low for metals' oxides. It orders only 24 of 35 clear pairs of films rightly, and wrongly makes nitride faster than silica in dilute HF, and Ge slower than Si in H₂O₂."], "members": [{"member": "Si(OH)₃–SiH₃", "ωB97M-V": 16.6, "PBE0-D3(BJ)": 26.1, "r²SCAN-D4": 25.5, "LC-ωPBE-D3(BJ)": 36.1, "CCSD(T)": 25.2, "ωB97M-V in C-PCM": 12.1}, {"member": "Si(OH)₃–GeH₃", "ωB97M-V": 18.5, "PBE0-D3(BJ)": 19.5, "r²SCAN-D4": 14.3, "LC-ωPBE-D3(BJ)": 24.9, "ωB97M-V in C-PCM": 14.1}, {"member": "Ge(OH)₃–SiH₃", "ωB97M-V": 94.9, "PBE0-D3(BJ)": 94.5, "r²SCAN-D4": 93.3, "LC-ωPBE-D3(BJ)": 112.0, "ωB97M-V in C-PCM": 78.9}, {"member": "Ge(OH)₃–GeH₃", "ωB97M-V": 87.1, "PBE0-D3(BJ)": 81.6, "r²SCAN-D4": 76.5, "LC-ωPBE-D3(BJ)": 100.0, "ωB97M-V in C-PCM": 64.0}], "agreement": {"margin": 4.0, "all methods": {"on_each_member's_sign": {"agree": 4, "disagree": 0}, "on_each_pair's_order": {"agree": 5, "disagree": 0, "too_close_to_tell": 1}}, "PBE0-D3(BJ) against ωB97M-V": {"on_each_member's_sign": {"agree": 4, "disagree": 0}, "on_each_pair's_order": {"agree": 5, "disagree": 0, "too_close_to_tell": 1}, "mean_difference": 1.15, "mean_absolute_difference_as_percent_of_the_mean_size": 7.6, "mean_absolute_difference_in_changes_between_members_as_percent_of_their_mean_size": 15.3}, "r²SCAN-D4 against ωB97M-V": {"on_each_member's_sign": {"agree": 4, "disagree": 0}, "on_each_pair's_order": {"agree": 5, "disagree": 0, "too_close_to_tell": 1}, "mean_difference": -1.88, "mean_absolute_difference_as_percent_of_the_mean_size": 11.7, "mean_absolute_difference_in_changes_between_members_as_percent_of_their_mean_size": 20.1}, "LC-ωPBE-D3(BJ) against ωB97M-V": {"on_each_member's_sign": {"agree": 4, "disagree": 0}, "on_each_pair's_order": {"agree": 5, "disagree": 0, "too_close_to_tell": 1}, "mean_difference": 14.0, "mean_absolute_difference_as_percent_of_the_mean_size": 25.7, "mean_absolute_difference_in_changes_between_members_as_percent_of_their_mean_size": 14.3}, "ωB97M-V in C-PCM against ωB97M-V": {"on_each_member's_sign": {"agree": 4, "disagree": 0}, "on_each_pair's_order": {"agree": 5, "disagree": 0, "too_close_to_tell": 1}, "mean_difference": -12.0, "mean_absolute_difference_as_percent_of_the_mean_size": 22.1, "mean_absolute_difference_in_changes_between_members_as_percent_of_their_mean_size": 22.3}}}]}